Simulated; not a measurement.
{"material": "F-43m GaP(110) on Cmcm TlI(001)", "family": "junctions of semiconductors and insulators", "design": {"substrate": "TlI", "film": "GaP", "fit": 1}, "method": "One abrupt interface between two stoichiometric slabs in vacuum, at 0 K, with the film strained to the substrate. Indices are on the axes of each space group's standard setting. Each crystal was relaxed beforehand in r²SCAN+rVV10 in VASP. The learned potential PET-MAD ranked its faces and endings, and with D3 chose the arrangement, and but for magnetic metals and some other magnets set the film's thinning and inner displacements and each slab's far face, which DFT holds as they are. r²SCAN+rVV10 in our DFT code (PAW, 480 eV, dipole correction) relaxed up to 6 Å on each side of the interface, and the same atoms of each slab alone, for up to three pairs of endings. The values are those of the pair with the highest work of separation less the cost of its two cuts, which is the potential's less what the bare slabs gain in DFT. Band edges are those of the unstrained bulk crystals in HSE06, plus any spin–orbit shift, lined up by the atoms' potentials in each slab's middle, and followed to the interface along any field there. The spin–orbit shifts of TlI are HSE06's own, on that build. They're how far the whole zone's edges move, against the mean potential, when the coupling is turned on. The spin–orbit shifts of GaP are from r²SCAN in VASP.", "check_against_measurements": {"summary": "The valence offsets were compared with published measurements on 103 pairs, whatever face was measured, and the conduction offsets on 40, many of them derived from measured gaps. They were 0.91 and 0.93 eV off (root mean square). Half of the valence offsets were within 0.38 eV, but 19 missed by over 1 eV, and the worst by 3.9 eV. Sorted afterwards, those with a face that is said to be made neutral by a partly filled plane, or with a warning of a field, did no better than predicting no change, and those with a gap of over 6 eV were about 1.2 eV off. The work and the dipole are unchecked. About a fifth of the library was added after this comparison: most of its magnets, ordered alloys and semimetals, every crystal of over 24 atoms, and those with Pr, Nd or a noble gas.", "properties": {"valence offset": {"bar": "missed, with a mean error in a change of 0.92 eV, against a bar of 0.35 and 1.76 for predicting no change", "least_change_taken_as_resolved": "0.95 eV"}, "conduction offset": {"bar": "missed, with a mean error in a change of 0.70 eV, against a bar of 0.35 and 1.42 for predicting no change", "least_change_taken_as_resolved": "0.95 eV"}}}, "known_limit": "Our DFT code often warns that a k-mesh, which is shifted off Γ, lacks the crystal's symmetry. For 107 bulk crystals with that warning, the HSE06 gaps were within 0.1 eV of VASP's. Its effect on the slabs is untested.", "warnings": ["Nothing tests how far the two crystals would react in time, or whether this interface could be grown. Other faces, endings or oxygen contents can give very different values."], "caution": "Some of these results are doubtful; see the notes after them.", "substrate": {"formula": "TlI", "space_group": "Cmcm", "lattice_lengths_A": [4.593, 12.852, 5.215], "face": "(001)", "cells_in_the_ending": 1, "outer_planes_before_relaxing": "TlI, TlI at 2.6 Å", "on_the_relaxed_bare_face": "each element's outermost atom lies at a depth of 0.0 Å for I and 0.1 Å for Tl", "hse06_gap_eV": 2.14, "r2scan_rvv10_gap_without_spin_orbit_coupling_eV": 2.4, "spin_orbit_coupling_included": true, "bare_ionisation_energy_eV": 5.64, "bare_electron_affinity_eV": 3.5}, "film": {"formula": "GaP", "space_group": "F-43m", "lattice_lengths_A": [5.434, 5.434, 5.434], "face": "(110)", "cells_in_the_ending": 1, "outer_planes_before_relaxing": "GaP, GaP at 1.9 Å", "on_the_relaxed_bare_face": "each element's outermost atom lies at a depth of 0.0 Å for P and 0.6 Å for Ga", "note": "The lattice lengths are the unstrained crystal's, and the bare levels the strained film's.", "hse06_gap_eV": 2.21, "r2scan_rvv10_gap_without_spin_orbit_coupling_eV": 1.79, "spin_orbit_coupling_included": true, "bare_ionisation_energy_eV": 5.82, "bare_electron_affinity_eV": 3.62}, "fit": "4 cells of GaP(110) on 3 of TlI(001), with [1-12] along [1-10], in 88.5 Å² and 122 atoms; the film is strained by +3.5% and +2.4% in the plane and −1.3% along its normal", "values": {"valence_offset_eV": 0.68, "conduction_offset_eV": 0.74, "work_of_separation_J_per_m2": 0.5, "shortest_distance_across_A": 2.7, "interface_dipole_eV": 0.86, "alignment": "staggered (type II), with the lower conduction edge in TlI and the higher valence edge in GaP"}, "standard_errors": {}, "definitions": {"valence_offset_eV": "The film's valence edge less the substrate's.", "conduction_offset_eV": "The film's conduction edge less the substrate's.", "work_of_separation_J_per_m2": "The energy to part the interface into two relaxed slabs, with the film still strained.", "shortest_distance_across_A": "The shortest distance between an atom of the substrate and one of the film.", "interface_dipole_eV": "How far joining raises the film's levels against the substrate's, from where a common vacuum level puts them."}, "search": ["the learned potential PET-MAD, with D3's dispersion, relaxed 32 placings, and has a work of separation of 0.49 J/m² for this one", "TlI ends, before relaxing and in one cell of its face, in TlI, TlI at 2.6 Å", "GaP ends, before relaxing and in one cell of its face, in GaP, GaP at 1.9 Å"], "other_endings": [], "bonding": "shortest distance across 2.70 Å (Ga–I, the film's atom first); contacts within 1.17 times their covalent radii and 0.7 Å of both atoms' shortest: Ga–I 3.4 per nm² at 2.70–2.82 Å, P–Tl 2.3 per nm² at 2.82–2.95 Å", "structure": {"cell_A": [[-2.296, 6.426, 0.0], [-11.482, -6.426, 0.0], [0.0, 0.0, 50.4]], "symbols": "Tl I Tl I Tl I Tl I Tl I Tl I Tl I Tl I Tl I Tl I Tl I Tl I Tl I Tl I Tl I Tl I Tl I Tl I Tl I Tl I Tl I Ga P Ga P Ga P Ga P Ga P Ga P Ga P Ga P Ga P Ga P Ga P Ga P Ga P Ga P Ga P Ga P Ga P Ga P Ga P Ga P Ga P Ga P Ga P Ga P Ga P Ga P Ga P Ga P Ga P Ga P Ga P Ga P Ga P Ga P Ga P Ga P Ga P Ga P Ga P Ga P", "substrate_atoms": 42, "positions_from_the_learned_potential_A": [[-4.6, -1.48, 7.34], [-6.89, 1.53, 7.27], [-4.59, 1.31, 9.86], [-4.6, 4.62, 9.89], [-4.59, -1.35, 12.56], [-6.89, 1.75, 12.56], [-4.59, 1.35, 15.17], [-4.59, 4.67, 15.17], [-4.59, -1.35, 17.78], [-6.89, 1.75, 17.78], [-4.65, 1.62, 20.27], [-4.64, 4.96, 20.47], [-5.19, -0.71, 23.05], [-6.74, 2.31, 23.47], [-2.3, 4.95, 7.34], [-2.3, 1.53, 7.27], [-11.48, -5.12, 9.86], [-11.48, -1.81, 9.89], [-2.3, 5.07, 12.56], [-2.3, 1.75, 12.56], [-11.48, -5.07, 15.17], [-11.48, -1.75, 15.17], [-2.3, 5.07, 17.78], [-2.3, 1.75, 17.78], [-11.44, -5.02, 20.29], [-11.59, -1.56, 20.51], [-2.33, 4.2, 23.35], [-11.46, -4.94, 23.74], [-9.19, -1.48, 7.34], [-9.19, -4.9, 7.27], [-9.19, 1.31, 9.86], [-6.89, -1.81, 9.89], [-9.19, -1.35, 12.56], [-9.19, -4.67, 12.56], [-9.19, 1.35, 15.17], [-6.89, -1.75, 15.17], [-9.19, -1.35, 17.78], [-9.19, -4.67, 17.78], [-9.05, 0.98, 20.42], [-6.9, -1.89, 20.26], [-8.22, -4.45, 23.18], [-8.79, -1.27, 23.72], [-9.02, -3.73, 42.55], [-11.08, -4.68, 43.13], [-12.15, -3.94, 41.14], [-9.82, 1.66, 41.08], [-8.72, -3.94, 39.16], [-11.0, -4.75, 39.19], [-12.15, -3.95, 37.29], [-9.83, 1.67, 37.29], [-8.7, -3.95, 35.39], [-10.98, -4.76, 35.39], [-12.15, -3.95, 33.5], [-9.83, 1.67, 33.5], [-8.7, -3.95, 31.6], [-10.98, -4.76, 31.6], [-12.15, -3.95, 29.72], [-9.83, 1.67, 29.71], [-8.72, -3.93, 27.81], [-10.95, -4.8, 27.85], [-12.32, -3.9, 26.19], [-9.89, 1.7, 25.91], [-6.72, -0.51, 42.55], [-8.78, -1.47, 43.13], [-9.86, -0.73, 41.14], [-5.23, -1.55, 41.08], [-6.42, -0.73, 39.16], [-8.7, -1.53, 39.19], [-9.85, -0.73, 37.29], [-5.24, -1.55, 37.29], [-6.41, -0.73, 35.39], [-8.68, -1.55, 35.39], [-9.85, -0.73, 33.5], [-5.24, -1.55, 33.5], [-6.41, -0.73, 31.6], [-8.68, -1.55, 31.6], [-9.86, -0.73, 29.72], [-5.25, -1.53, 29.7], [-6.45, -0.69, 27.81], [-8.69, -1.55, 27.83], [-9.98, -0.67, 26.07], [-5.29, -1.45, 25.9], [-4.42, 2.7, 42.55], [-6.49, 1.74, 43.13], [-7.56, 2.48, 41.14], [-2.93, 1.66, 41.08], [-4.12, 2.49, 39.16], [-6.4, 1.68, 39.19], [-7.55, 2.48, 37.29], [-2.94, 1.67, 37.29], [-4.11, 2.48, 35.39], [-6.38, 1.67, 35.39], [-7.55, 2.48, 33.5], [-2.94, 1.67, 33.5], [-4.11, 2.48, 31.6], [-6.38, 1.67, 31.6], [-7.57, 2.5, 29.71], [-2.95, 1.68, 29.7], [-4.13, 2.48, 27.77], [-6.4, 1.69, 27.8], [-7.71, 2.62, 26.07], [-3.04, 1.74, 25.81], [-2.13, 5.91, 42.55], [-4.19, 4.96, 43.13], [-2.97, -0.73, 41.14], [-12.12, -1.55, 41.08], [-13.31, -0.73, 39.16], [-4.11, 4.89, 39.19], [-2.96, -0.73, 37.29], [-12.13, -1.55, 37.29], [-13.3, -0.73, 35.39], [-4.09, 4.88, 35.39], [-2.96, -0.73, 33.5], [-12.13, -1.55, 33.5], [-13.3, -0.73, 31.6], [-4.09, 4.88, 31.6], [-2.97, -0.72, 29.73], [-12.13, -1.56, 29.71], [-13.25, -0.76, 27.77], [-4.05, 4.87, 27.83], [-3.23, -0.49, 26.39], [-12.17, -1.57, 25.84]], "relaxed_positions_A": [[-4.6, -1.48, 7.34], [-6.89, 1.53, 7.27], [-4.59, 1.31, 9.86], [-4.6, 4.62, 9.89], [-4.59, -1.35, 12.56], [-6.89, 1.75, 12.56], [-4.59, 1.35, 15.17], [-4.59, 4.67, 15.17], [-4.59, -1.35, 17.78], [-6.89, 1.75, 17.78], [-4.66, 1.62, 20.29], [-4.63, 4.94, 20.44], [-5.16, -0.71, 23.04], [-6.76, 2.3, 23.44], [-2.3, 4.95, 7.34], [-2.3, 1.53, 7.27], [-11.48, -5.12, 9.86], [-11.48, -1.81, 9.89], [-2.3, 5.07, 12.56], [-2.3, 1.75, 12.56], [-11.48, -5.07, 15.17], [-11.48, -1.75, 15.17], [-2.3, 5.07, 17.78], [-2.3, 1.75, 17.78], [-11.43, -5.02, 20.29], [-11.59, -1.57, 20.5], [-2.29, 4.23, 23.35], [-11.48, -4.95, 23.72], [-9.19, -1.48, 7.34], [-9.19, -4.9, 7.27], [-9.19, 1.31, 9.86], [-6.89, -1.81, 9.89], [-9.19, -1.35, 12.56], [-9.19, -4.67, 12.56], [-9.19, 1.35, 15.17], [-6.89, -1.75, 15.17], [-9.19, -1.35, 17.78], [-9.19, -4.67, 17.78], [-9.03, 0.99, 20.45], [-6.87, -1.89, 20.23], [-8.26, -4.43, 23.16], [-8.79, -1.28, 23.71], [-9.03, -3.72, 42.54], [-11.09, -4.68, 43.12], [-12.17, -3.94, 41.13], [-9.84, 1.66, 41.07], [-8.73, -3.94, 39.16], [-11.01, -4.74, 39.19], [-12.16, -3.94, 37.28], [-9.84, 1.67, 37.28], [-8.71, -3.94, 35.39], [-10.99, -4.76, 35.39], [-12.16, -3.94, 33.49], [-9.84, 1.67, 33.49], [-8.71, -3.94, 31.59], [-10.99, -4.76, 31.59], [-12.16, -3.95, 29.71], [-9.85, 1.67, 29.7], [-8.72, -3.93, 27.79], [-10.96, -4.8, 27.83], [-12.33, -3.89, 26.19], [-9.89, 1.7, 25.88], [-6.73, -0.51, 42.54], [-8.8, -1.47, 43.12], [-9.87, -0.73, 41.13], [-5.24, -1.55, 41.07], [-6.43, -0.72, 39.16], [-8.71, -1.53, 39.19], [-9.86, -0.73, 37.28], [-5.25, -1.54, 37.28], [-6.42, -0.73, 35.39], [-8.69, -1.54, 35.39], [-9.86, -0.73, 33.49], [-5.25, -1.54, 33.49], [-6.42, -0.73, 31.59], [-8.69, -1.54, 31.59], [-9.87, -0.73, 29.71], [-5.26, -1.53, 29.69], [-6.45, -0.7, 27.8], [-8.69, -1.55, 27.81], [-9.98, -0.67, 26.05], [-5.3, -1.45, 25.89], [-4.44, 2.7, 42.54], [-6.5, 1.75, 43.12], [-7.57, 2.48, 41.13], [-2.95, 1.66, 41.07], [-4.14, 2.49, 39.16], [-6.42, 1.68, 39.19], [-7.57, 2.48, 37.28], [-2.95, 1.67, 37.28], [-4.12, 2.48, 35.39], [-6.4, 1.67, 35.39], [-7.57, 2.48, 33.49], [-2.95, 1.67, 33.49], [-4.12, 2.48, 31.59], [-6.4, 1.67, 31.59], [-7.58, 2.5, 29.7], [-2.96, 1.68, 29.68], [-4.14, 2.47, 27.75], [-6.41, 1.69, 27.79], [-7.72, 2.63, 26.07], [-3.05, 1.74, 25.79], [-2.14, 5.92, 42.54], [-4.2, 4.96, 43.12], [-2.98, -0.73, 41.13], [-12.13, -1.55, 41.07], [-13.32, -0.72, 39.16], [-4.12, 4.89, 39.19], [-2.97, -0.73, 37.28], [-12.14, -1.54, 37.28], [-13.31, -0.73, 35.39], [-4.1, 4.88, 35.39], [-2.97, -0.73, 33.49], [-12.14, -1.54, 33.49], [-13.31, -0.73, 31.59], [-4.1, 4.88, 31.59], [-2.98, -0.72, 29.72], [-12.14, -1.56, 29.7], [-13.25, -0.76, 27.75], [-4.05, 4.87, 27.81], [-3.23, -0.49, 26.39], [-12.17, -1.57, 25.81]], "largest_force_eV_per_A": 0.026}, "notes_on_the_results": {"warnings": ["The joined cell has rearranged, moving an atom of I in TlI by 4.1 Å, and another search could end elsewhere.", "The comparison with measurements had no search of the whole zone, and took every spin–orbit shift from r²SCAN, so it doesn't test how the edges of TlI are found here."]}, "run_times": ["structure search with the learned potential PET-MAD and D3 (122 atoms): 199 s on 16 vCPUs (AMD EPYC).", "r²SCAN+rVV10 potentials and edges of a bulk crystal in our DFT code, 2 runs (2 to 4 atoms): 3 to 6 s each on 16 vCPUs (AMD EPYC).", "HSE06 band edges of a bulk crystal in our DFT code, 2 runs (2 to 4 atoms): 8 to 13 s each on 16 vCPUs (AMD EPYC, Intel Xeon).", "r²SCAN+rVV10 relaxation of a slab in our DFT code, 3 runs (42 to 122 atoms): 82 to 693 s each on 16 vCPUs (Intel Xeon).", "r²SCAN+rVV10 single point of a slab in our DFT code, 3 runs (42 to 122 atoms): 28 to 189 s each on 16 vCPUs (AMD EPYC, Intel Xeon).", "HSE06 band edges of TlI, at listed points and over the zone, in our DFT code (4 atoms): 14 s on 16 vCPUs (Intel Xeon).", "HSE06 band edges of TlI over the zone, without and with spin–orbit coupling, each started from r²SCAN, in our DFT code (4 atoms): 87 s on 16 vCPUs (Intel Xeon).", "HSE06 band edges of GaP, at listed points and over the zone, in our DFT code (2 atoms): 10 s on 16 vCPUs (AMD EPYC)."]}